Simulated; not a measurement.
{"material": "Im-3m Ta(100) on I4/mmm Ca₄As₂O(001)", "family": "metals on semiconductors and insulators", "design": {"substrate": "Ca4As2O", "film": "Ta", "fit": 1}, "method": "One abrupt interface between two stoichiometric slabs in vacuum, at 0 K, with the film strained to the substrate. Indices are on the axes of each space group's standard setting. Each crystal was relaxed beforehand in r²SCAN+rVV10 in VASP. The learned potential PET-MAD ranked its faces and endings, and with D3 chose the arrangement, and but for magnetic metals and some other magnets set the film's thinning and inner displacements and each slab's far face, which DFT holds as they are. r²SCAN+rVV10 in our DFT code (PAW, 480 eV, dipole correction) relaxed up to 6 Å on each side of the interface, and the same atoms of each slab alone, for up to three pairs of endings. The values are those of the pair with the highest work of separation less the cost of its two cuts, which is the potential's less what the bare slabs gain in DFT. Band edges are those of the unstrained bulk crystals in HSE06, plus any spin–orbit shift from r²SCAN in VASP, lined up by the atoms' potentials in each slab's middle, and followed to the interface along any field there.", "check_against_measurements": {"summary": "The barriers were compared with published measurements on 249 pairs, whatever face was measured and with a pair's two barriers related by its measured gap, and were 0.45 eV off for electrons and 0.53 for holes (root mean square), with the largest misses on wide gaps. Their differences between two substrates under one metal beat predicting none, though for electrons only narrowly without the gaps of over 5 eV, but those between two metals on one substrate didn't: they were 0.44 eV off against 0.38, though 70% of those measured at 0.2 eV or more had the right sign. The works were compared with those of 62 pairs, mostly from liquid drops on ceramics or glass and then raised by 28% (the median by which the solid metals' calculated surface energies exceed their liquids' measured surface tensions), and were 0.76 J/m² too high on average, most of all on nitrides, SiC and diamond, and their differences were worse than predicting none (1.04 against 0.54 J/m²). The dipole is unchecked. Where two metals' barriers were calculated to differ by 0.65 eV or more, the measured difference was typically a third of that, so a ranking of metals is the calculation's, and may not hold in real contacts. The 25 electron barriers that were calculated at 0.6 eV or less, with 1.5 eV or more for holes, were 0.5 eV too low on average. About a fifth of the library was added after this comparison: most of its magnets, ordered alloys and semimetals, every crystal of over 24 atoms, and those with Pr, Nd or a noble gas. Eleven electron barriers with those metals, seven of them Cr's, were then 0.77 eV off, or 0.43 without Cr on BN, which was 2.2 eV too low. Three more were stopped unfinished.", "properties": {"electron barrier": {"bar": "missed, with an error in a change of substrate of 0.63 eV, against a bar of 0.40 and 1.31 for predicting no change", "least_change_taken_as_resolved": "0.65 eV"}, "hole barrier": {"bar": "missed, with an error in a change of substrate of 0.80 eV, against a bar of 0.40 and 1.71 for predicting no change", "least_change_taken_as_resolved": "0.8 eV"}}, "failed": {"a barrier's change between two metals on one substrate": "an error of 0.44 eV, against a bar of 0.40 and 0.38 for predicting no change", "work of separation": "an error in a change of 1.04 J/m², against a bar of 0.45 and 0.54 for predicting no change"}}, "known_limit": "Against measurements of liquid metals on crystals with a gap, this method's works of separation did worse than predicting no change. They are those of ideal, clean faces, and can be many times the measured ones, above all on diamond, SiC and nitrides. Our DFT code often warns that a k-mesh, which is shifted off Γ, lacks the crystal's symmetry. For 107 bulk crystals with that warning, the HSE06 gaps were within 0.1 eV of VASP's. Its effect on the slabs is untested.", "warnings": ["Nothing tests how far the two crystals would react in time, or whether this interface could be grown. Other faces, endings or oxygen contents can give very different values."], "caution": "Some of these results are doubtful; see the notes after them.", "substrate": {"formula": "Ca4As2O", "space_group": "I4/mmm", "lattice_lengths_A": [4.53, 4.53, 15.358], "face": "(001)", "cells_in_the_ending": 1, "outer_planes_before_relaxing": "Ca, As at 0.5 Å, Ca₂O at 2.6 Å", "on_the_relaxed_bare_face": "each element's outermost atom lies at a depth of 0.0 Å for Ca, 0.4 Å for As and 2.5 Å for O", "hse06_gap_eV": 1.86, "r2scan_rvv10_gap_without_spin_orbit_coupling_eV": 1.55, "spin_orbit_coupling_included": true, "bare_ionisation_energy_eV": 3.9, "bare_electron_affinity_eV": 2.04}, "film": {"formula": "Ta", "space_group": "Im-3m", "lattice_lengths_A": [3.294, 3.294, 3.294], "face": "(100)", "cells_in_the_ending": 1, "outer_planes_before_relaxing": "Ta, Ta at 1.6 Å", "note": "The lattice lengths are the unstrained crystal's, and the bare levels the strained film's.", "bare_work_function_eV": 4.27}, "fit": "2 cells of Ta(100) on 1 of Ca₄As₂O(001), with [011] along [010], in 20.5 Å² and 35 atoms; the film is strained by −2.8% and −2.8% in the plane and +3.9% along its normal", "values": {"electron_barrier_eV": -0.14, "hole_barrier_eV": 2.0, "work_of_separation_J_per_m2": 1.24, "shortest_distance_across_A": 3.06, "interface_dipole_eV": 2.36}, "standard_errors": {"electron_barrier_eV": 0.2, "hole_barrier_eV": 0.2, "interface_dipole_eV": 0.2}, "definitions": {"electron_barrier_eV": "The substrate's conduction edge less the Fermi level.", "hole_barrier_eV": "The Fermi level less the substrate's valence edge.", "work_of_separation_J_per_m2": "The energy to part the interface into two relaxed slabs, with the film still strained.", "shortest_distance_across_A": "The shortest distance between an atom of the substrate and one of the film.", "interface_dipole_eV": "How far joining raises the film's levels against the substrate's, from where a common vacuum level puts them.", "standard_errors": "Rough allowances for tied endings, a field in a slab, charge in r²SCAN's bands or a semimetal's gap on the k-mesh. They aren't statistical, and leave out the method's own error."}, "search": ["the learned potential PET-MAD, with D3's dispersion, relaxed 32 placings, and has a work of separation of 1.65 J/m² for this one", "Ca₄As₂O ends, before relaxing and in one cell of its face, in Ca, As at 0.5 Å, Ca₂O at 2.6 Å"], "other_endings": [], "bonding": "shortest distance across 3.06 Å (Ta–As, the film's atom first); contacts within 1.17 times their covalent radii and 0.7 Å of both atoms' shortest: Ta–As 19.5 per nm² at 3.06–3.20 Å, Ta–Ca 24.4 per nm² at 3.10–3.79 Å", "structure": {"cell_A": [[4.53, 0.0, 0.0], [0.0, 4.53, 0.0], [0.0, 0.0, 46.08]], "symbols": "Ca As Ca Ca O As Ca Ca As Ca Ca O As Ca Ca As Ca Ca O As Ca Ta Ta Ta Ta Ta Ta Ta Ta Ta Ta Ta Ta Ta Ta", "substrate_atoms": 21, "positions_from_the_learned_potential_A": [[0.0, 0.0, 6.86], [2.26, 2.26, 7.27], [2.26, 0.0, 9.38], [4.53, 2.27, 9.38], [4.53, 4.53, 9.33], [2.27, 2.27, 11.48], [0.0, 0.0, 12.01], [2.27, 2.27, 14.43], [0.0, 0.0, 14.96], [0.0, 2.27, 17.06], [2.27, 0.0, 17.06], [2.27, 2.27, 17.06], [4.53, 4.53, 19.16], [2.27, 2.27, 19.69], [0.0, 0.0, 22.11], [2.27, 2.27, 22.64], [2.26, 0.0, 24.68], [4.53, 2.27, 24.67], [4.53, 4.53, 24.71], [2.27, 2.28, 27.21], [0.0, 4.53, 27.07], [4.53, 2.27, 39.22], [4.53, 4.53, 37.69], [4.53, 2.27, 35.98], [0.0, 0.0, 34.25], [0.0, 2.27, 32.54], [4.53, 4.53, 30.76], [0.01, 2.26, 29.21], [2.26, 0.0, 39.22], [2.26, 2.26, 37.69], [2.26, 0.0, 35.98], [2.27, 2.27, 34.25], [2.26, 0.0, 32.54], [2.27, 2.27, 30.9], [2.26, 0.01, 29.21]], "relaxed_positions_A": [[0.0, 0.0, 6.86], [2.26, 2.26, 7.27], [2.26, 0.0, 9.38], [4.53, 2.27, 9.38], [4.53, 4.53, 9.33], [2.27, 2.27, 11.48], [0.0, 0.0, 12.01], [2.27, 2.27, 14.43], [0.0, 0.0, 14.96], [0.0, 2.27, 17.06], [2.27, 0.0, 17.06], [2.27, 2.27, 17.06], [4.53, 4.53, 19.16], [2.27, 2.27, 19.69], [0.0, 0.0, 22.11], [2.27, 2.27, 22.64], [2.26, 0.0, 24.69], [4.53, 2.26, 24.69], [4.53, 4.53, 24.63], [2.27, 2.27, 27.12], [-0.01, 4.52, 27.1], [4.52, 2.26, 39.3], [4.52, 4.52, 37.77], [4.52, 2.26, 36.06], [-0.01, -0.0, 34.33], [0.01, 2.26, 32.6], [4.52, 4.52, 30.89], [0.1, 2.19, 29.28], [2.25, -0.0, 39.3], [2.25, 2.26, 37.77], [2.26, -0.01, 36.06], [2.26, 2.26, 34.33], [2.26, 0.02, 32.6], [2.28, 2.28, 30.98], [2.19, 0.1, 29.28]], "largest_force_eV_per_A": 0.069}, "notes_on_the_results": {"warnings": ["The Fermi level has reached r²SCAN's own conduction band, whose carriers hold it back, so the barriers are less sure. The edges are read just behind the relaxed atoms.", "A negative barrier's size isn't reliable, since the edges were corrected after the charge had settled, and the k-mesh misses the band's extremum. It means that there is little or no barrier, and that the other is about the gap."]}, "run_times": ["structure search with the learned potential PET-MAD and D3 (35 atoms): 111 s on 16 vCPUs (AMD EPYC).", "r²SCAN+rVV10 potentials and edges of a bulk crystal in our DFT code (7 atoms): 5 s on 16 vCPUs (AMD EPYC).", "HSE06 band edges of a bulk crystal in our DFT code (7 atoms): 9 s on 16 vCPUs (AMD EPYC).", "r²SCAN+rVV10 relaxation of a slab in our DFT code, 2 runs (21 to 35 atoms): 35 to 87 s each on 16 vCPUs (Intel Xeon).", "r²SCAN+rVV10 single point of a slab in our DFT code, 2 runs (21 to 35 atoms): 46 to 170 s each on 16 vCPUs (Intel Xeon).", "r²SCAN+rVV10 relaxation of a slab in our DFT code (14 atoms): 66 s on 16 vCPUs (Intel Xeon).", "r²SCAN+rVV10 single point of a slab in our DFT code (14 atoms): 43 s on 16 vCPUs (Intel Xeon)."]}